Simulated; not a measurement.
{"formula": "Ba3Lu2OsO9", "space_group": "P-3m1", "property": "orbital make-up of the electronic states", "method": {"name": "r²SCAN, with Löwdin's projections of the states", "program": "our DFT code", "known_error": "In our tests on 61 crystals, our DFT code and VASP agreed within 0.05 eV on a centre and 1 point on a share nine times in ten, but another choice of orbitals often changes a share by 10 to 60% of itself, and typically moves a centre by 0.1 eV, or by 0.3 for an early metal's d and 0.7 for a metal's p."}, "notes": ["Our DFT code projects the states on free atoms' orbitals, made orthogonal by Löwdin's method, and our own script averages over energy, so counts and shares are approximate.", "A shell's centre is the mean energy of the middle 80% of its filled states, over all its element's atoms, and its marks are the means around their 10% and 90% points. Its count includes its share of the bonds, so a formally empty shell has one too.", "What a shell has below the lowest energy that is counted, as in the 2s bands of N, O and F, is left out, so its count can be short.", "Energies are from the Fermi level, and states are counted down to −12 eV, or −17 for Ba 5p. A shell may have gaps between its marks, so its centre is a mean and needn't be a level. Weight in a distant band can pull a mark far out, and the centre too.", "Densities of states are of both spins, and are converged to about 5%, except beside narrow peaks and in dips. Those at the Fermi level are averaged over about 0.1 eV, so beside a steep edge they take in its tail.", "The rest of the states lies in shells that aren't named, such as most elements' outer s, or in no orbital, as between the atoms. Most metals' empty p shells aren't projected on, so their neighbours' counts and shares take in part of that weight.", "The empty d shell of Ba is projected on for the shares, and not for the counts.", "The d shells of Ba and Lu are wide enough to take in part of the neighbours' states, so their weight in the filled states and at the Fermi level can be too high.", "r²SCAN puts Lu's filled 4f levels too high, so their centre is too shallow.", "These states are calculated without spin–orbit coupling, which would split Ba 5p, Lu 4f and Os 5d.", "The remaining notes are on the crystal's structure and ground state.", "Without a U, r²SCAN can turn an insulating oxide or halide with moments into a metal.", "The magnetic orders were compared without spin–orbit coupling, which is strong on Os, and can change which is lowest.", "r²SCAN can give a metal moments that are too large, or that the real one lacks, and can choose the wrong order."], "caution": "The crystal's structure or ground state is in some doubt; see the notes after the results.", "values": {"filled_shells": {"Ba 5p": {"electrons_per_atom": 5.9, "centre_eV": -11.93, "lower_mark_eV": -12.2, "upper_mark_eV": -11.2}, "Lu 5d": {"electrons_per_atom": 1.3, "centre_eV": -3.2, "lower_mark_eV": -5.9, "upper_mark_eV": -1.5}, "Lu 4f": {"electrons_per_atom": 14.0, "centre_eV": -2.24, "lower_mark_eV": -2.9, "upper_mark_eV": -1.6}, "Os 5d": {"electrons_per_atom": 5.0, "centre_eV": -5.32, "lower_mark_eV": -6.7, "upper_mark_eV": -0.3}, "O 2p": {"electrons_per_atom": 5.0, "centre_eV": -3.0, "lower_mark_eV": -5.8, "upper_mark_eV": -1.3}}, "states_at_the_fermi_level_per_eV_per_atom": 0.4, "mean_states_per_eV_per_atom_in_ranges_from_the_fermi_level": {"−1.5 to 0 eV": 0.46, "−0.3 to 0 eV": 0.35, "0 to 0.3 eV": 0.22, "0 to 1.5 eV": 0.18}, "shares_at_the_fermi_level_percent": {"O 2p": 47, "Os 5d": 44, "Ba 5d": 4, "Lu 4f": 1, "Lu 5d": 1, "the rest": 3}, "states_at_the_fermi_level_per_eV_per_atom_of_its_element": {"Ba 5d": 0.075, "Lu 5d": 0.032, "Lu 4f": 0.034, "Os 5d": 2.66, "O 2p": 0.32}}, "structure": {"cell": {"a": 5.948, "c": 7.269}, "sites": [["Ba", "1a", 0, 0, 0], ["Ba", "2d", "1/3", "2/3", 0.3192], ["Lu", "2d", "1/3", "2/3", 0.8315], ["Os", "1b", 0, 0, 0.5], ["O", "3e", 0.5, 0, 0], ["O", "6i", 0.154, 0.846, 0.6506]], "relaxed_in": "r²SCAN", "starting_structure": "a guess, made by putting other elements into another crystal's structure, and relaxing or resizing it with learned potentials"}, "ground_state": {"method": "r²SCAN", "program": "our DFT code", "energy_above_hull_meV_per_atom": 0, "magnetic_order": "ferromagnetic", "kind_of_order_is_decided_in_this_method": false}, "notes_on_the_results": {"notes": ["Within 1.5 eV of the Fermi level the density of states, per eV and atom and averaged over about 0.1 eV, is highest (1.54) at the lower end of that range. Unaveraged, it is under 0.002, as in a gap or a very light band, from about +0.23 to +0.68 eV.", "The remaining notes are on the crystal's structure and ground state.", "The magnetic order is undecided, since the lowest states are too close to rank with confidence.", "The Os ions lie on a symmetry axis and, by a rough count from the net moment, may have their d level partly filled. Uniform strains that split it led to no clearly lower state, but no run started from a Jahn–Teller distortion that alternates from ion to ion. So r²SCAN could have missed a gap that needs such a distortion, or an order of the orbitals or charges.", "The ground state's Fermi level lies about 0.2 eV below a gap of about 0.5 eV, with 1 hole between them for every 15 atoms.", "Spin–orbit coupling takes the ground state's density of states at the Fermi level from 0.40 to 0.26 per eV per atom."]}, "run_times": {"this_property": ["Our DFT code, r²SCAN single point with density of states, 2 runs (15 atoms, 245 k-points, 1,521-point k-mesh for the density of states, spin-polarised): 82 s to 1.8 min each on 16 vCPUs (Intel Xeon).", "Of these, the runs added for the analysis of the shells (methods run: r²SCAN) used 22 vCPU-minutes.", "Of these, the runs added for the analysis of the Fermi level (methods run: r²SCAN) used 29 vCPU-minutes.", "A calculation may also rest on runs that weren't added for it."]}}